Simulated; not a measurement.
{"formula": "TaMoC", "space_group": "P4/nmm", "property": "orbital make-up of the electronic states", "method": {"name": "r²SCAN, with Löwdin's projections of the states", "program": "our DFT code", "known_error": "In our tests on 61 crystals, our DFT code and VASP agreed within 0.05 eV on a centre and 1 point on a share nine times in ten, but another choice of orbitals often changes a share by 10 to 60% of itself, and typically moves a centre by 0.1 eV, or by 0.3 for an early metal's d and 0.7 for a metal's p."}, "notes": ["Our DFT code projects the states on free atoms' orbitals, made orthogonal by Löwdin's method, and our own script averages over energy, so counts and shares are approximate.", "A shell's centre is the mean energy of the middle 80% of its filled states, over all its element's atoms, and its marks are the means around their 10% and 90% points. Its count includes its share of the bonds, so a formally empty shell has one too.", "Energies are from the Fermi level, and states are counted down to −17 eV. A shell may have gaps between its marks, so its centre is a mean and needn't be a level. Weight in a distant band can pull a mark far out, and the centre too.", "Densities of states are of both spins, and are converged to about 5%, except beside narrow peaks and in dips. Those at the Fermi level are averaged over about 0.1 eV, so beside a steep edge they take in its tail.", "The rest of the states lies in shells that aren't named, such as most elements' outer s, or in no orbital, as between the atoms. Most metals' empty p shells aren't projected on, so their neighbours' counts and shares take in part of that weight.", "These states are calculated without spin–orbit coupling, which would split Ta 5d."], "structure": {"origin_choice": 2, "cell": {"a": 3.168, "c": 7.684}, "sites": [["Ta", "2c", 0.25, 0.25, 0.1437], ["Mo", "2c", 0.25, 0.25, 0.587], ["C", "2c", 0.25, 0.25, 0.8627]], "relaxed_in": "r²SCAN", "starting_structure": "a guess, made by putting other elements into another crystal's structure, and relaxing or resizing it with learned potentials"}, "values": {"filled_shells": {"Ta 5d": {"electrons_per_atom": 3.7, "centre_eV": null, "lower_mark_eV": null, "upper_mark_eV": -1.1}, "Mo 4d": {"electrons_per_atom": 5.2, "centre_eV": -2.76, "lower_mark_eV": -5.1, "upper_mark_eV": -0.8}, "C 2p": {"electrons_per_atom": 3.3, "centre_eV": -4.95, "lower_mark_eV": -7.0, "upper_mark_eV": -2.3}}, "states_at_the_fermi_level_per_eV_per_atom": 0.56, "mean_states_per_eV_per_atom_in_ranges_from_the_fermi_level": {"−1.5 to 0 eV": 0.38, "−0.3 to 0 eV": 0.48, "0 to 0.3 eV": 0.46, "0 to 1.5 eV": 0.42}, "shares_at_the_fermi_level_percent": {"Mo 4d": 54, "Ta 5d": 29, "C 2p": 12, "the rest": 4}, "states_at_the_fermi_level_per_eV_per_atom_of_its_element": {"Ta 5d": 0.49, "Mo 4d": 0.91, "C 2p": 0.2}}, "ground_state": {"method": "r²SCAN", "program": "our DFT code", "energy_above_hull_meV_per_atom": 3, "magnetic_order": "none"}, "notes_on_the_results": {"notes": ["Part of Ta 5d lies far down, among the s bands, which pull its lower mark down to −10.1 eV, and can pull its centre too, which comes out at −4.41 eV, so neither is given as a value.", "Within 1.5 eV of the Fermi level the density of states, per eV and atom and averaged over about 0.1 eV, is highest (0.72) at the lower end of that range. Within 1.5 eV of the Fermi level it is lowest (0.29) at −1.05 eV."]}, "run_times": {"this_property": ["Our DFT code, r²SCAN single point with density of states (6 atoms, 605 k-points, 3,969-point k-mesh for the density of states): 15 s on 4 vCPUs (AMD EPYC)."]}}